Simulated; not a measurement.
{"material": "amorphous Si₇₃La₁₄Al₁₃ oxide", "family": "silicate, aluminate and oxynitride glasses", "design": {"Al": 13, "Mg": 0, "Sr": 0, "La": 14, "Y": 0, "Sc": 0, "Ta": 0, "Ti": 0, "nitrogen": 0}, "nominal_atomic_percent": {"Si": 25.48, "La": 4.89, "Al": 4.54, "O": 65.1}, "method": "One small cell of this glass, which a learned potential quenched from the melt. r²SCAN in the DFT code relaxed the atoms without spin, in a cell whose volume the potential had set, and HSE06 was run on the result. A gap lies between a cell's highest filled and lowest empty levels at Γ, so tail and defect states count. The formation energy is from the elements' crystals and O₂ and N₂ molecules, with no correction. The quench is many orders of magnitude faster than any real melt's, and the glass has no hydrogen or pores, so a deposited film may be denser or lighter. This composition may crystallise or unmix when it is really melted.", "check_against_measurements": "None of these values has been checked against measurements.", "atoms_in_the_cell": {"Al": 4, "La": 4, "O": 54, "Si": 21}, "shows_crystalline_order": false, "formation_energy_ev_per_atom": -3.04, "r2scan_gap_ev": 4.243, "hse06_gap_ev": 5.467, "relaxation": {"converged": true, "steps": 7, "energy_change_ev": -0.154, "largest_force_left_ev_per_angstrom": 0.037}, "structure_from_the_learned_potential": {"cubic_cell_side_angstrom": 10.701, "positions_angstrom": {"Al": [[4.332, 2.327, 1.234], [5.223, 7.823, 7.255], [0.244, 0.601, 2.509], [8.914, 2.693, 3.836]], "La": [[0.752, 6.364, 8.47], [6.981, 3.516, 10.279], [4.451, 4.414, 7.44], [9.626, 0.706, 10.218]], "O": [[7.271, 9.864, 4.364], [8.413, 5.806, 9.547], [6.308, 9.019, 6.654], [5.381, 3.607, 1.818], [3.356, 5.735, 1.073], [4.511, 6.647, 6.037], [8.945, 9.503, 6.226], [1.126, 1.601, 6.587], [10.362, 7.506, 10.687], [5.465, 2.285, 4.122], [2.999, 3.23, 0.3], [9.446, 1.269, 3.067], [5.384, 4.982, 4.174], [6.27, 3.106, 7.738], [0.592, 4.168, 0.373], [7.549, 3.61, 3.277], [1.139, 2.062, 9.353], [8.411, 5.475, 6.798], [1.155, 0.623, 3.984], [4.978, 4.58, 9.894], [6.314, 6.584, 8.01], [4.767, 10.285, 4.003], [3.627, 1.41, 2.472], [3.507, 6.771, 3.51], [3.291, 1.444, 5.141], [5.429, 1.507, 0.14], [2.336, 10.694, 8.195], [0.393, 9.87, 1.319], [8.786, 7.77, 8.137], [7.24, 0.809, 6.47], [1.787, 8.643, 9.929], [1.729, 7.664, 1.704], [0.876, 1.701, 1.194], [8.996, 3.004, 0.591], [1.465, 5.368, 2.907], [7.832, 1.645, 9.02], [10.086, 10.024, 8.572], [6.155, 9.264, 2.007], [3.196, 2.638, 7.89], [1.486, 3.247, 4.526], [10.57, 5.312, 5.066], [9.208, 3.202, 5.496], [5.475, 0.652, 8.378], [9.182, 5.565, 1.264], [8.419, 10.226, 0.93], [10.183, 3.832, 2.894], [7.711, 7.685, 0.589], [5.82, 7.716, 4.033], [2.662, 5.293, 9.196], [3.843, 8.409, 8.204], [6.349, 9.662, 10.166], [10.639, 4.473, 7.558], [0.415, 8.063, 7.09], [3.829, 10.241, 10.193]], "Si": [[1.394, 2.748, 0.117], [5.986, 9.282, 3.597], [1.682, 1.682, 5.051], [4.818, 6.516, 4.428], [0.888, 8.517, 0.623], [9.684, 4.527, 6.267], [4.299, 1.143, 3.916], [7.918, 6.419, 8.034], [2.535, 6.407, 2.296], [7.202, 9.237, 0.787], [0.641, 4.467, 3.929], [5.962, 3.65, 3.358], [7.413, 9.958, 5.98], [3.512, 4.832, 10.469], [6.736, 1.549, 7.813], [9.907, 4.115, 1.277], [9.802, 8.919, 7.463], [2.007, 1.578, 7.966], [8.906, 6.725, 0.173], [2.952, 9.464, 9.05], [5.296, 0.16, 9.907]]}}, "structure_relaxed_by_dft": {"cubic_cell_side_angstrom": 10.701, "positions_angstrom": {"Al": [[4.329, 2.316, 1.244], [5.219, 7.833, 7.249], [0.269, 0.597, 2.533], [8.913, 2.68, 3.797]], "La": [[0.707, 6.365, 8.505], [6.986, 3.491, 10.266], [4.465, 4.335, 7.409], [9.628, 0.683, 10.275]], "O": [[7.295, 9.916, 4.359], [8.43, 5.821, 9.52], [6.338, 9.001, 6.645], [5.366, 3.603, 1.83], [3.348, 5.743, 1.029], [4.513, 6.657, 6.012], [8.993, 9.501, 6.2], [1.12, 1.593, 6.62], [10.31, 7.565, 10.686], [5.439, 2.334, 4.164], [3.009, 3.231, 0.29], [9.45, 1.273, 3.0], [5.396, 5.025, 4.144], [6.302, 3.075, 7.723], [0.6, 4.175, 0.352], [7.533, 3.594, 3.267], [1.149, 2.072, 9.358], [8.373, 5.46, 6.78], [1.145, 0.606, 4.024], [4.981, 4.568, 9.864], [6.299, 6.585, 8.008], [4.783, 10.328, 4.047], [3.64, 1.418, 2.501], [3.539, 6.802, 3.462], [3.277, 1.482, 5.175], [5.417, 1.51, 0.136], [2.299, 10.665, 8.226], [0.432, 9.88, 1.341], [8.785, 7.77, 8.094], [7.284, 0.792, 6.502], [1.791, 8.637, 9.963], [1.657, 7.599, 1.707], [0.903, 1.727, 1.221], [8.993, 3.029, 0.581], [1.554, 5.291, 2.932], [7.788, 1.607, 9.089], [10.011, 10.027, 8.603], [6.14, 9.32, 2.02], [3.238, 2.564, 7.898], [1.425, 3.228, 4.565], [10.539, 5.354, 5.018], [9.216, 3.211, 5.451], [5.469, 0.622, 8.371], [9.198, 5.59, 1.238], [8.464, 10.122, 0.963], [10.188, 3.842, 2.864], [7.636, 7.644, 0.585], [5.827, 7.763, 4.04], [2.679, 5.259, 9.128], [3.842, 8.411, 8.215], [6.371, 9.691, 10.179], [10.649, 4.521, 7.487], [0.447, 8.079, 7.156], [3.837, 10.232, 10.202]], "Si": [[1.403, 2.748, 0.12], [5.995, 9.329, 3.62], [1.662, 1.671, 5.084], [4.833, 6.554, 4.413], [0.871, 8.517, 0.633], [9.665, 4.557, 6.219], [4.289, 1.173, 3.957], [7.903, 6.435, 7.999], [2.539, 6.385, 2.283], [7.194, 9.222, 0.8], [0.621, 4.462, 3.929], [5.953, 3.667, 3.363], [7.456, 9.947, 5.976], [3.51, 4.828, 10.421], [6.742, 1.509, 7.837], [9.912, 4.135, 1.253], [9.818, 8.93, 7.464], [2.009, 1.549, 7.985], [8.878, 6.749, 0.155], [2.95, 9.449, 9.075], [5.296, 0.16, 9.907]]}}, "run_times": ["a learned potential's quench at 7 K/ps in LAMMPS, 4 melts to a run, 4 runs (401 atoms): 4,134 to 4,188 s each on 4 vCPUs (AMD EPYC).", "a learned potential's quench of 6 small cells in LAMMPS (80 atoms): 247 s on 4 vCPUs (AMD EPYC).", "r²SCAN relaxation, 6 runs (78 to 83 atoms): 33 to 47 s each on 16 vCPUs (AMD EPYC, Intel Xeon).", "r²SCAN single point, 6 runs (78 to 83 atoms): 6 to 10 s each on 16 vCPUs (AMD EPYC, Intel Xeon).", "HSE06 single point, 6 runs (78 to 83 atoms): 12 to 26 s each on 16 vCPUs (AMD EPYC, Intel Xeon)."]}